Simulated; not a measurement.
{"material": "P4₁2₁2 Ti₅Si₄(001) on Cmcm SnSe(010)", "family": "metals on semiconductors and insulators", "design": {"substrate": "SnSe Cmcm", "film": "Ti5Si4", "fit": 1}, "method": "One abrupt interface between two stoichiometric slabs in vacuum, at 0 K, with the film strained to the substrate. Indices are on the axes of each space group's standard setting. Each crystal was relaxed beforehand in r²SCAN+rVV10 in VASP. The learned potential PET-MAD ranked its faces and endings, and with D3 chose the arrangement, and but for magnetic metals and some other magnets set the film's thinning and inner displacements and each slab's far face, which DFT holds as they are. r²SCAN+rVV10 in our DFT code (PAW, 480 eV, dipole correction) relaxed up to 6 Å on each side of the interface, and the same atoms of each slab alone, for up to three pairs of endings. The values are those of the pair with the highest work of separation less the cost of its two cuts, which is the potential's less what the bare slabs gain in DFT. Band edges are those of the unstrained bulk crystals in HSE06, plus any spin–orbit shift from r²SCAN in VASP, lined up by the atoms' potentials in each slab's middle, and followed to the interface along any field there.", "check_against_measurements": {"summary": "The barriers were compared with published measurements on 249 pairs, whatever face was measured and with a pair's two barriers related by its measured gap, and were 0.45 eV off for electrons and 0.53 for holes (root mean square), with the largest misses on wide gaps. Their differences between two substrates under one metal beat predicting none, though for electrons only narrowly without the gaps of over 5 eV, but those between two metals on one substrate didn't: they were 0.44 eV off against 0.38, though 70% of those measured at 0.2 eV or more had the right sign. The works were compared with those of 62 pairs, mostly from liquid drops on ceramics or glass and then raised by 28% (the median by which the solid metals' calculated surface energies exceed their liquids' measured surface tensions), and were 0.76 J/m² too high on average, most of all on nitrides, SiC and diamond, and their differences were worse than predicting none (1.04 against 0.54 J/m²). The dipole is unchecked. Where two metals' barriers were calculated to differ by 0.65 eV or more, the measured difference was typically a third of that, so a ranking of metals is the calculation's, and may not hold in real contacts. The 25 electron barriers that were calculated at 0.6 eV or less, with 1.5 eV or more for holes, were 0.5 eV too low on average. About a fifth of the library was added after this comparison: most of its magnets, ordered alloys and semimetals, every crystal of over 24 atoms, and those with Pr, Nd or a noble gas. Eleven electron barriers with those metals, seven of them Cr's, were then 0.77 eV off, or 0.43 without Cr on BN, which was 2.2 eV too low. Three more were stopped unfinished.", "properties": {"electron barrier": {"bar": "missed, with an error in a change of substrate of 0.63 eV, against a bar of 0.40 and 1.31 for predicting no change", "least_change_taken_as_resolved": "0.65 eV"}, "hole barrier": {"bar": "missed, with an error in a change of substrate of 0.80 eV, against a bar of 0.40 and 1.71 for predicting no change", "least_change_taken_as_resolved": "0.8 eV"}}, "failed": {"a barrier's change between two metals on one substrate": "an error of 0.44 eV, against a bar of 0.40 and 0.38 for predicting no change", "work of separation": "an error in a change of 1.04 J/m², against a bar of 0.45 and 0.54 for predicting no change"}}, "known_limit": "Against measurements of liquid metals on crystals with a gap, this method's works of separation did worse than predicting no change. They are those of ideal, clean faces, and can be many times the measured ones, above all on diamond, SiC and nitrides. Our DFT code often warns that a k-mesh, which is shifted off Γ, lacks the crystal's symmetry. For 107 bulk crystals with that warning, the HSE06 gaps were within 0.1 eV of VASP's. Its effect on the slabs is untested.", "warnings": ["Only those faces of Ti₅Si₄ that have small cells were tried, so it may have one of lower energy.", "Nothing tests how far the two crystals would react in time, or whether this interface could be grown. Other faces, endings or oxygen contents can give very different values."], "caution": "Some of these results are doubtful; see the notes after them.", "substrate": {"formula": "SnSe", "space_group": "Cmcm", "lattice_lengths_A": [4.255, 11.738, 4.228], "face": "(010)", "cells_in_the_ending": 1, "outer_planes_before_relaxing": "SnSe, SnSe at 2.8 Å", "on_the_relaxed_bare_face": "each element's outermost atom lies at a depth of 0.0 Å for Sn and 0.2 Å for Se", "hse06_gap_eV": 0.49, "r2scan_rvv10_gap_without_spin_orbit_coupling_eV": 0.32, "spin_orbit_coupling_included": true, "bare_ionisation_energy_eV": 4.45, "bare_electron_affinity_eV": 3.96}, "film": {"formula": "Ti5Si4", "space_group": "P4_12_12", "lattice_lengths_A": [6.679, 6.679, 12.144], "face": "(001)", "cells_in_the_ending": 1, "outer_planes_before_relaxing": "Ti, Ti at 0.4 Å, Si₂ at 0.9 Å, Ti₂ at 1.5 Å", "on_the_relaxed_bare_face": "each element's outermost atom lies at a depth of 0.0 Å for Ti and 0.4 Å for Si", "note": "The lattice lengths are the unstrained crystal's, and the bare levels the strained film's.", "bare_work_function_eV": 3.61}, "fit": "2 cells of Ti₅Si₄(001) on 5 of SnSe(010), with [1-10] along [10-2], in 90.0 Å² and 152 atoms; the film is strained by +0.7% and +0.1% in the plane and −0.1% along its normal", "values": {"electron_barrier_eV": -0.03, "hole_barrier_eV": 0.52, "work_of_separation_J_per_m2": 1.48, "shortest_distance_across_A": 2.51, "interface_dipole_eV": -0.31}, "standard_errors": {"electron_barrier_eV": 0.2, "hole_barrier_eV": 0.2, "interface_dipole_eV": 0.2}, "definitions": {"electron_barrier_eV": "The substrate's conduction edge less the Fermi level.", "hole_barrier_eV": "The Fermi level less the substrate's valence edge.", "work_of_separation_J_per_m2": "The energy to part the interface into two relaxed slabs, with the film still strained.", "shortest_distance_across_A": "The shortest distance between an atom of the substrate and one of the film.", "interface_dipole_eV": "How far joining raises the film's levels against the substrate's, from where a common vacuum level puts them.", "standard_errors": "Rough allowances for tied endings, a field in a slab, charge in r²SCAN's bands or a semimetal's gap on the k-mesh. They aren't statistical, and leave out the method's own error."}, "search": ["the learned potential PET-MAD, with D3's dispersion, relaxed 30 placings of 3 pairs of endings, and has a work of separation of 1.72 J/m² for this one", "SnSe ends, before relaxing and in one cell of its face, in SnSe, SnSe at 2.8 Å", "Ti₅Si₄ ends, before relaxing and in one cell of its face, in Ti, Ti at 0.4 Å, Si₂ at 0.9 Å, Ti₂ at 1.5 Å", "Ti₅Si₄ is chiral, and the search may have laid it in either hand"], "other_endings": ["in the same DFT with Ti₅Si₄ ending in Si, Ti at 0.4 Å, Ti at 0.8 Å, Ti at 1.2 Å (the cut goes through a plane of Si₂, and leaves it partly filled, with Si), which ranks 0.29 J/m² behind: electron barrier −0.29 eV, hole barrier 0.78 eV, dipole +0.36 eV and work of separation 1.34 J/m², with a bare work function of 4.03 eV for Ti₅Si₄ and Si–Se nearest across (its joined cell's furthest atom, of Sn, moved 1.67 Å; less sure, for charge in r²SCAN's own bands, a negative barrier and a rearranged joined cell)", "in the same DFT with Ti₅Si₄ ending in Ti, Si₂ at 0.5 Å, Ti₂ at 1.1 Å, Si₂ at 1.8 Å, which ranks 0.39 J/m² behind: electron barrier −0.17 eV, hole barrier 0.66 eV, dipole +0.63 eV and work of separation 1.08 J/m², with a bare work function of 4.41 eV for Ti₅Si₄ and Si–Se nearest across (its joined cell's furthest atom, of Sn, moved 0.80 Å; less sure, for charge in r²SCAN's own bands, a negative barrier and the start of a reaction or of mixing)"], "bonding": "shortest distance across 2.51 Å (Ti–Se, the film's atom first); contacts within 1.17 times their covalent radii and 0.7 Å of both atoms' shortest: Ti–Se 7.8 per nm² at 2.51–3.16 Å, Si–Sn 4.4 per nm² at 2.70–2.89 Å, Ti–Sn 14.5 per nm² at 2.72–3.39 Å", "structure": {"cell_A": [[-8.457, 4.255, 0.0], [-4.228, -8.51, 0.0], [0.0, 0.0, 48.0]], "symbols": "Sn Se Se Sn Sn Se Se Sn Sn Se Se Sn Sn Se Se Sn Sn Se Se Sn Sn Se Se Sn Sn Se Se Sn Sn Se Se Sn Sn Se Se Sn Sn Se Se Sn Sn Se Se Sn Sn Se Se Sn Sn Se Se Sn Sn Se Se Sn Sn Se Se Sn Sn Se Se Sn Sn Se Se Sn Sn Se Se Sn Sn Se Se Sn Sn Se Se Sn Ti Si Si Ti Ti Si Si Ti Ti Ti Si Si Ti Ti Si Si Ti Ti Ti Si Si Ti Ti Si Si Ti Ti Ti Si Si Ti Ti Si Si Ti Ti Ti Si Si Ti Ti Si Si Ti Ti Ti Si Si Ti Ti Si Si Ti Ti Ti Si Si Ti Ti Si Si Ti Ti Ti Si Si Ti Ti Si Si Ti Ti", "substrate_atoms": 80, "positions_from_the_learned_potential_A": [[-7.54, -4.42, 7.04], [-5.26, -2.2, 7.29], [-7.38, -4.33, 9.74], [-5.44, -2.32, 9.99], [-7.4, -2.13, 12.98], [-5.29, -4.26, 13.22], [-7.4, -2.13, 15.68], [-5.29, -4.26, 15.93], [-7.4, -4.26, 18.85], [-5.29, -2.13, 19.09], [-7.4, -4.26, 21.55], [-5.29, -2.13, 21.8], [-6.93, -2.24, 24.71], [-5.15, -0.01, 24.9], [-7.14, -2.12, 27.58], [-5.24, -5.01, 27.84], [-7.54, -0.17, 7.04], [-5.26, 2.06, 7.29], [-7.38, -0.08, 9.74], [-5.44, 1.94, 9.99], [-7.4, 2.13, 12.98], [-5.29, 0.0, 13.22], [-7.4, 2.13, 15.68], [-5.29, 0.0, 15.93], [-7.4, 0.0, 18.85], [-5.29, 2.13, 19.09], [-7.4, 0.0, 21.55], [-5.29, 2.13, 21.8], [-6.93, 2.22, 24.68], [-9.45, -4.15, 25.16], [-7.21, 1.91, 27.46], [-5.13, -0.06, 27.72], [-3.31, -4.42, 7.04], [-9.49, 2.06, 7.29], [-3.16, -4.33, 9.74], [-1.21, -2.32, 9.99], [-3.17, -2.13, 12.98], [-9.51, 0.0, 13.22], [-3.17, -2.13, 15.68], [-9.51, 0.0, 15.93], [-3.17, -4.26, 18.85], [-1.06, -2.13, 19.09], [-3.17, -4.26, 21.55], [-1.06, -2.13, 21.8], [-2.6, -1.99, 24.59], [-1.03, 0.02, 25.36], [-3.2, -2.41, 28.31], [-9.0, -0.05, 27.86], [-3.31, -0.17, 7.04], [-5.26, -6.45, 7.29], [-3.16, -0.08, 9.74], [-5.44, -6.57, 9.99], [-7.4, -6.38, 12.98], [-1.06, 0.0, 13.22], [-7.4, -6.38, 15.68], [-1.06, 0.0, 15.93], [-3.17, 0.0, 18.85], [-5.29, -6.38, 19.09], [-3.17, 0.0, 21.55], [-5.29, -6.38, 21.8], [-6.96, -6.53, 24.55], [-5.21, -4.35, 25.14], [-7.69, -6.14, 27.46], [-1.52, 0.5, 29.24], [-11.76, -4.42, 7.04], [-9.49, -2.2, 7.29], [-11.61, -4.33, 9.74], [-9.67, -2.32, 9.99], [-3.17, -6.38, 12.98], [-9.51, -4.26, 13.22], [-3.17, -6.38, 15.68], [-9.51, -4.26, 15.93], [-11.63, -4.26, 18.85], [-9.51, -2.13, 19.09], [-11.63, -4.26, 21.55], [-9.51, -2.13, 21.8], [-11.23, -2.07, 24.76], [-9.37, 0.02, 25.2], [-11.44, -2.11, 27.53], [-9.2, -4.02, 28.02], [-1.54, 0.39, 40.87], [-4.63, -5.76, 40.96], [-9.03, -4.03, 40.58], [-11.1, -2.78, 40.12], [-6.8, -4.92, 40.06], [-3.31, 1.32, 39.42], [-6.11, -2.59, 39.34], [-3.67, -3.85, 39.07], [-5.05, -6.63, 38.55], [-2.17, -0.84, 38.11], [-4.75, 0.39, 37.79], [-6.01, -4.28, 37.65], [-7.42, -6.22, 37.06], [-11.67, -4.05, 37.01], [-9.39, -4.78, 36.48], [-5.57, -7.71, 36.29], [-4.29, -5.17, 35.93], [-3.66, -0.18, 35.53], [-7.24, -3.69, 35.15], [-8.5, -6.23, 34.78], [-3.86, -7.55, 34.6], [-10.39, -4.71, 34.05], [-6.2, -6.82, 34.02], [-5.49, -4.53, 33.42], [-2.55, -0.72, 33.28], [-5.07, 0.61, 32.94], [-7.95, -5.17, 32.51], [-6.57, -2.36, 32.11], [-4.08, -3.56, 31.69], [-2.71, 1.05, 31.72], [-5.49, -5.52, 31.01], [-9.7, -3.51, 30.91], [-3.47, -6.84, 30.57], [-7.38, -4.11, 30.3], [-4.36, 1.89, 30.01], [-5.35, -2.85, 29.46], [-7.88, -1.73, 40.87], [-6.74, 0.62, 40.96], [-2.69, -1.9, 40.58], [-4.76, -0.66, 40.12], [-8.91, 1.47, 40.06], [-9.65, -0.81, 39.42], [-8.22, 3.79, 39.34], [-5.79, 2.53, 39.07], [-7.16, -0.25, 38.55], [-8.52, -2.96, 38.11], [-11.09, -1.74, 37.79], [-8.12, 2.1, 37.65], [-9.54, 0.16, 37.06], [-5.33, -1.92, 37.01], [-3.05, -2.65, 36.48], [-7.69, -1.32, 36.29], [-6.41, 1.21, 35.93], [-10.0, -2.3, 35.53], [-0.9, -1.56, 35.15], [-2.15, -4.1, 34.77], [-5.99, -1.16, 34.59], [-4.04, -2.57, 34.06], [-8.33, -0.46, 33.97], [-7.6, 1.84, 33.42], [-8.92, -2.84, 33.27], [-2.98, -5.75, 32.96], [-1.62, -3.04, 32.48], [-0.17, -0.22, 32.17], [-6.17, 2.75, 31.65], [-9.13, -1.11, 31.6], [-7.62, 0.8, 31.02], [-3.33, -1.32, 30.84], [-5.61, -0.47, 30.53], [-9.41, 2.28, 30.31], [-2.44, -4.45, 29.93], [-7.36, 3.48, 29.43]], "relaxed_positions_A": [[-7.54, -4.42, 7.04], [-5.26, -2.2, 7.29], [-7.38, -4.33, 9.74], [-5.44, -2.32, 9.99], [-7.4, -2.13, 12.98], [-5.29, -4.26, 13.22], [-7.4, -2.13, 15.68], [-5.29, -4.26, 15.93], [-7.4, -4.26, 18.85], [-5.29, -2.13, 19.09], [-7.4, -4.26, 21.55], [-5.29, -2.13, 21.8], [-7.03, -2.31, 24.7], [-5.14, -0.05, 24.96], [-7.22, -2.22, 27.51], [-5.22, -4.87, 27.68], [-7.54, -0.17, 7.04], [-5.26, 2.06, 7.29], [-7.38, -0.08, 9.74], [-5.44, 1.94, 9.99], [-7.4, 2.13, 12.98], [-5.29, 0.0, 13.22], [-7.4, 2.13, 15.68], [-5.29, 0.0, 15.93], [-7.4, 0.0, 18.85], [-5.29, 2.13, 19.09], [-7.4, 0.0, 21.55], [-5.29, 2.13, 21.8], [-6.97, 2.08, 24.76], [-9.5, -4.22, 25.03], [-7.24, 1.81, 27.55], [-5.03, -0.14, 27.97], [-3.31, -4.42, 7.04], [-9.49, 2.06, 7.29], [-3.16, -4.33, 9.74], [-1.21, -2.32, 9.99], [-3.17, -2.13, 12.98], [-9.51, 0.0, 13.22], [-3.17, -2.13, 15.68], [-9.51, 0.0, 15.93], [-3.17, -4.26, 18.85], [-1.06, -2.13, 19.09], [-3.17, -4.26, 21.55], [-1.06, -2.13, 21.8], [-2.7, -2.1, 24.55], [-1.13, -0.1, 25.34], [-3.06, -2.44, 28.4], [-9.03, -0.17, 27.85], [-3.31, -0.17, 7.04], [-5.26, -6.45, 7.29], [-3.16, -0.08, 9.74], [-5.44, -6.57, 9.99], [-7.4, -6.38, 12.98], [-1.06, 0.0, 13.22], [-7.4, -6.38, 15.68], [-1.06, 0.0, 15.93], [-3.17, 0.0, 18.85], [-5.29, -6.38, 19.09], [-3.17, 0.0, 21.55], [-5.29, -6.38, 21.8], [-7.14, -6.7, 24.6], [-5.23, -4.33, 25.01], [-7.62, -6.06, 27.4], [-1.57, 0.58, 29.33], [-11.76, -4.42, 7.04], [-9.49, -2.2, 7.29], [-11.61, -4.33, 9.74], [-9.67, -2.32, 9.99], [-3.17, -6.38, 12.98], [-9.51, -4.26, 13.22], [-3.17, -6.38, 15.68], [-9.51, -4.26, 15.93], [-11.63, -4.26, 18.85], [-9.51, -2.13, 19.09], [-11.63, -4.26, 21.55], [-9.51, -2.13, 21.8], [-11.36, -2.24, 24.73], [-9.51, -0.05, 25.2], [-11.63, -2.3, 27.47], [-9.22, -4.03, 28.0], [-1.51, 0.46, 40.89], [-4.6, -5.7, 40.98], [-9.01, -3.97, 40.6], [-11.08, -2.72, 40.14], [-6.77, -4.85, 40.07], [-3.28, 1.38, 39.44], [-6.08, -2.52, 39.36], [-3.64, -3.79, 39.09], [-5.02, -6.57, 38.57], [-2.15, -0.77, 38.13], [-4.72, 0.45, 37.81], [-5.98, -4.21, 37.67], [-7.39, -6.15, 37.08], [-11.64, -3.98, 37.03], [-9.36, -4.71, 36.5], [-5.54, -7.64, 36.3], [-4.27, -5.11, 35.95], [-3.63, -0.11, 35.55], [-7.21, -3.62, 35.17], [-8.48, -6.16, 34.79], [-3.83, -7.49, 34.61], [-10.37, -4.66, 34.02], [-6.18, -6.76, 34.05], [-5.48, -4.46, 33.43], [-2.53, -0.66, 33.32], [-5.06, 0.69, 32.95], [-7.94, -5.12, 32.51], [-6.53, -2.31, 32.14], [-4.09, -3.51, 31.72], [-2.7, 1.1, 31.77], [-5.48, -5.47, 31.01], [-9.67, -3.45, 30.96], [-3.45, -6.81, 30.59], [-7.36, -4.04, 30.26], [-4.27, 1.89, 29.95], [-5.33, -2.77, 29.42], [-7.85, -1.67, 40.89], [-6.71, 0.69, 40.98], [-2.66, -1.84, 40.6], [-4.73, -0.59, 40.14], [-8.88, 1.53, 40.07], [-9.62, -0.75, 39.44], [-8.2, 3.86, 39.36], [-5.76, 2.6, 39.09], [-7.14, -0.19, 38.57], [-8.49, -2.9, 38.13], [-11.07, -1.67, 37.81], [-8.1, 2.17, 37.67], [-9.51, 0.23, 37.08], [-5.3, -1.86, 37.03], [-3.02, -2.58, 36.5], [-7.66, -1.26, 36.3], [-6.38, 1.27, 35.95], [-9.97, -2.24, 35.55], [-0.87, -1.5, 35.17], [-2.13, -4.02, 34.78], [-5.96, -1.09, 34.6], [-4.02, -2.51, 34.07], [-8.3, -0.4, 34.0], [-7.59, 1.89, 33.39], [-8.9, -2.78, 33.3], [-2.97, -5.69, 32.98], [-1.6, -2.97, 32.48], [-0.17, -0.16, 32.17], [-6.18, 2.79, 31.6], [-9.11, -1.07, 31.63], [-7.65, 0.85, 30.95], [-3.32, -1.27, 30.94], [-5.61, -0.43, 30.59], [-9.45, 2.35, 30.23], [-2.46, -4.46, 30.01], [-7.42, 3.64, 29.3]], "largest_force_eV_per_A": 0.051}, "notes_on_the_results": {"warnings": ["The Fermi level has reached r²SCAN's own conduction band, whose carriers hold it back, so the barriers are less sure. The edges are read just behind the relaxed atoms.", "A negative barrier's size isn't reliable, since the edges were corrected after the charge had settled, and the k-mesh misses the band's extremum. It means that there is little or no barrier, and that the other is about the gap.", "The joined cell has rearranged, moving an atom of Sn in SnSe by 1.8 Å, and another search could end elsewhere."]}, "run_times": ["structure search with the learned potential PET-MAD and D3 (152 atoms): 261 s on 16 vCPUs (AMD EPYC).", "r²SCAN+rVV10 potentials and edges of a bulk crystal in our DFT code (4 atoms): 6 s on 16 vCPUs (AMD EPYC).", "HSE06 band edges of a bulk crystal in our DFT code (4 atoms): 9 s on 16 vCPUs (AMD EPYC).", "r²SCAN+rVV10 relaxation of a slab in our DFT code, 7 runs (72 to 152 atoms): 48 to 715 s each on 16 vCPUs (AMD EPYC, Intel Xeon).", "r²SCAN+rVV10 single point of a slab in our DFT code, 3 runs (152 atoms): 156 to 359 s each on 60 vCPUs (AMD EPYC, Intel Xeon).", "r²SCAN+rVV10 single point of a slab in our DFT code, 4 runs (72 to 80 atoms): 54 to 169 s each on 16 vCPUs (AMD EPYC)."]}